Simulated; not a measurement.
{"formula": "Fr2Li2HfTe4", "space_group": "C222", "property": "effective masses", "method": {"name": "r²SCAN+rVV10 without spin–orbit coupling or phonons, as the bare bands' conductivity masses, averaged over each edge's carriers at 300 K", "program": "The DFT code and BoltzTraP2 26.3.1", "known_error": "In our tests against HSE06 with spin–orbit coupling, r²SCAN's mean masses were 8% off for the electrons of 12 semiconductors and 13% off for the holes of nine, which were mostly too light."}, "notes": ["A carrier's mass is the harmonic mean over directions.", "The distance to the next band is the least at one k-point, among the states within 0.1 eV of the edge.", "Spin–orbit coupling on its heavy atoms can change the masses markedly.", "Coordinates of k are in the reciprocal axes of the conventional cell.", "The remaining notes are on the crystal's structure and ground state.", "Nearly all the compounds of Fr from which the hull is built are copies of like elements' compounds, so a missing competing phase is likelier than usual.", "The gap in r²SCAN+rVV10 is typically 20 to 30% too narrow, by our tests."], "values": {"electron_mass_mₑ": 1.1, "electron_masses_by_direction_mₑ": {"along a": 0.7, "along c": 0.97, "along b": 2.9}, "electron_density_of_states_mass_mₑ": 1.2, "effective_density_of_conduction_states_at_300_K_per_cm3": 3.4e+19, "conduction_bottom_at": "zone-boundary point k = (0, 1, 0)", "distance_to_the_next_conduction_band_eV": 0.23, "hole_mass_mₑ": 0.82, "hole_masses_by_direction_mₑ": {"along b": 0.68, "along c": 0.78, "along a": 1.1}, "hole_density_of_states_mass_mₑ": 0.8, "effective_density_of_valence_states_at_300_K_per_cm3": 1.8e+19, "valence_top_at": "zone-boundary point k = (0, 0, 0.5)", "distance_to_the_next_valence_band_eV": 0.61}, "structure": {"cell": {"a": 6.733, "b": 15.111, "c": 6.728}, "sites": [["Fr", "4k", 0.25, 0.25, 0.2642], ["Li", "2a", 0, 0, 0], ["Li", "2c", 0.5, 0, 0.5], ["Hf", "2b", 0, 0.5, 0], ["Te", "8l", 0.2383, 0.4003, 0.7635]], "relaxed_in": "r²SCAN+rVV10", "starting_structure": "a guess, made by putting other elements into another crystal's structure, with its cell estimated from like compounds, by learned potentials and a fit to DFT's volumes"}, "ground_state": {"method": "r²SCAN+rVV10", "program": "dft", "energy_above_hull_meV_per_atom": 0, "magnetic_order": "none"}, "run_times": {"this_property": ["r²SCAN+rVV10 single point with band energies (9 atoms, 36 k-points, bands at 36 k-points): 1.7 min on 4 vCPUs (Intel Xeon).", "r²SCAN+rVV10 single point with band energies, 4 runs (9 atoms, 36 k-points): from 39 s to 79 s (both of those: bands at 320 k-points) on 16 vCPUs, summing to 3.9 min.", "BoltzTraP2, band interpolation and Boltzmann transport (9 atoms, 6 bands, 455 irreducible k-points): 3 s on 4 vCPUs (AMD EPYC).", "Together these used 70 vCPU-minutes."]}}